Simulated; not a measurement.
{"formula": "LaCu2Al4Si", "space_group": "P4/nmm", "property": "plasma frequency and Fermi velocity", "method": {"name": "r²SCAN", "program": "The DFT code and BoltzTraP2 26.3.1", "known_error": "In our tests on 28 metals, its plasma frequencies missed the measured ones by 13% in the median and were mostly too high, most of all in the magnets Fe and FeSn, at 1.7 and 2.6 times the measured."}, "notes": ["BoltzTraP2 interpolated the bands from 486 irreducible k-points. The sums over the Fermi surface are at 300 K, without spin–orbit coupling. The plasma frequency is Drude's, unscreened. All electrons are taken to have one mean free path λ, which isn't calculated. Correlations that make electrons heavier are left out."], "values": {"plasma_frequency_eV": 4.29, "rms_fermi_velocity_1e5_m_per_s": 7.46, "resistivity_times_mean_free_path_1e-16_ohm_m2": 22.7, "lowest_plasma_frequency_eV": 2.65, "highest_plasma_frequency_eV": 4.91, "resistivity_times_mean_free_path_along_best_axis_1e-16_ohm_m2": 18.5, "resistivity_times_mean_free_path_along_worst_axis_1e-16_ohm_m2": 41.6}, "structure": {"origin_choice": 2, "cell": {"a": 5.933, "c": 7.94}, "sites": [["La", "2a", 0.75, 0.25, 0], ["Cu", "2b", 0.75, 0.25, 0.5], ["Cu", "2c", 0.25, 0.25, 0.1502], ["Al", "8j", 0.0065, 0.0065, 0.3274], ["Si", "2c", 0.25, 0.25, 0.8578]], "relaxed_in": "r²SCAN", "starting_structure": "a guess, made by putting other elements into another crystal's structure, and relaxing or resizing it with learned potentials"}, "ground_state": {"method": "r²SCAN", "program": "dft", "energy_above_hull_meV_per_atom": 0, "magnetic_order": "none"}, "notes_on_the_results": {"notes": ["The plasma frequency is 4.91 eV in the ab plane and 2.65 along c, with a root mean square of 4.29. On their own k-mesh, these sums have 0.22 states per eV and atom at the Fermi level.", "The resistivity times λ is 18.5 × 10⁻¹⁶ Ω m² in the ab plane and 41.6 along c, with a harmonic mean of 22.7."]}, "run_times": {"this_property": ["r²SCAN single point with band energies, 7 runs (16 atoms, 150 k-points): from 9 s (bands at 84 k-points) to 26 s (bands at 320 k-points) on 16 vCPUs (AMD EPYC), summing to 1.9 min.", "BoltzTraP2, band interpolation and Boltzmann transport, 4 runs (16 atoms, 7 bands): from 9 s (84 irreducible k-points) to 13 s (486 irreducible k-points) on 4 vCPUs (AMD EPYC), summing to 45 s.", "Together these used 34 vCPU-minutes."]}}